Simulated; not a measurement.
{"formula": "Ba2CdO2I2", "space_group": "C2/m", "property": "Bader charges", "method": {"name": "r²SCAN+rVV10, with Bader's analysis of the density", "program": "our DFT code", "known_error": "In our tests on over 100 crystals, our DFT code's and VASP's mean charges of an element differed by 0.01 e in the median, and by about 0.3 e at most, in perchlorates, where our DFT code's match a calculation with all the electrons."}, "notes": ["A Bader charge is not an oxidation state: in a salt it's usually smaller, and in an alloy it also counts how the atoms share the space.", "Our own script averages the atoms' charges, and gives any maximum of the density on a bond between two like atoms of a non-metal or metalloid to those atoms.", "The values leave out spin–orbit coupling.", "The remaining notes are on the crystal's structure and ground state.", "The gap in r²SCAN+rVV10 is typically 20 to 30% too narrow, by our tests.", "With spin–orbit coupling a gap in r²SCAN+rVV10 is usually too narrow, so it needn't be nearer the real one than the gap without."], "values": {"mean_charges_e": {"Ba": 1.52, "Cd": 1.05, "O": -1.32, "I": -0.73}, "mean_basin_volumes_Å3": {"Ba": 26.5, "Cd": 19.4, "O": 16.5, "I": 46.1}}, "structure": {"cell": {"a": 12.687, "b": 4.35, "c": 8.545, "beta": 123.1}, "sites": [["Ba", "4i", 0.2002, 0, 0.7778], ["Cd", "2a", 0, 0, 0], ["O", "4i", 0.1809, 0, 0.0645], ["I", "4i", 0.4295, 0, 0.6571]], "relaxed_in": "r²SCAN+rVV10", "starting_structure": "a guess, made by putting other elements into another crystal's structure, and relaxing or resizing it with learned potentials"}, "ground_state": {"method": "r²SCAN+rVV10", "program": "our DFT code", "energy_above_hull_meV_per_atom": 0, "magnetic_order": "none"}, "run_times": {"this_property": ["Our DFT code, r²SCAN+rVV10 single point with Bader charges (7 atoms, 200 k-points): 23 s on 4 vCPUs (Intel Xeon)."]}}